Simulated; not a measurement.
{"property": "ideal shear strength", "host": "TiSi2", "host_structure": "C49", "load": "shear on (0 1 0) along [0 0 1]", "series": ["Ideal strengths of C49 TiSi2", "The ideal strength of C49 crystals in shear on (0 1 0) along [0 0 1]"], "definition": "The crystal's (0 1 0) planes, whose normal is z, are sheared evenly towards [0 0 1], which is x, with its atoms and the other five stresses relaxed. The ideal strength is the first peak of the true stress against the engineering strain, along a path that keeps the cell's periodicity and the symmetry that the load leaves. It is an upper bound for a crystal with no defects, and real ones usually fail far below it.", "method": "r²SCAN, PBEsol and RPBE each relaxed the crystal and followed its own path, in VASP 6.6.1 (a patched build), in a cell of 6 atoms with 1,280 k-points and Methfessel–Paxton smearing of 0.2 eV. All values are from plane waves to 600 eV and the PAW datasets Ti_sv_GW and Si. Stresses were corrected for the basis's Pulay stress. An optimiser of ours relaxed whatever the load's symmetry leaves free, until what was left should change the stress by about 1% or 0.02 GPa, though a point, even the peak, can be some 6% high where the crystal is about to give way. The highest point was then nudged, within that symmetry, and relaxed again more tightly. A fall of under 2% or 0.12 GPa isn't counted as a peak. The peak is the highest calculated point, so its strain can be off by half a step, and its stress can be about 2% low. The runs had no spin, and at the highest stress a start from parallel moments found no lower state. r²SCAN's path was tested near its highest stress, and further back if it was unstable there. The test took the phonons by finite displacements (Phonopy), at the 4 wavevectors of a supercell of 24 atoms with 120 k-points, and long waves in every direction from the elastic constants under that stress. It misses instabilities at other wavevectors, and any that has healed by that strain. Wavevectors are in the conventional cell's reciprocal vectors. There is no spin–orbit coupling, zero-point motion or temperature.", "known_errors": "On the cases calculated so far, the main method missed its check against published measurements, most of them taken from abstracts or at second hand: a crystal's lowest limit in shear differed from the stress at an indenter's first pop-in by 38% (1.9 GPa) at the median of 22 crystals, and was the higher in 12, and the order was right in 83% of the pairs whose measurements differ by over 30%. In a sample of cases, a finer k-mesh with less smearing moved most peaks by under 1%, but several metals' by up to 7%. Where a curve pauses, the mesh can also decide whether that pause counts as the first peak, and so change the value severalfold. Single points in a second code, our DFT code, on the same structures gave most peak stresses within 2%, and all over 1 GPa within 6%. A metal's first slope is less certain than its peak. ", "peak_stress_GPa": {"r2SCAN": 16.4, "PBEsol": 16.8, "RPBE": 14.4}, "agreement": "The methods span 2.4 GPa, or 15% of their mean size.", "strain_at_the_peak_percent": {"r2SCAN": 18.5, "PBEsol": 18.5, "RPBE": 17.5}, "how_the_path_ends": {"r2SCAN, PBEsol and RPBE": "The stress passes through a smooth peak."}, "earlier_instability": "In r²SCAN no tested phonon or long wave is clearly unstable at a strain of 17.5%, where the stress is 100% of its highest.", "peak_stress_over_modulus_under_this_load_r2SCAN": 0.127, "unstrained_crystal": {"space_group": "Cmcm (63)", "conventional_cell_to_which_the_indices_refer": {"r2SCAN": {"a_ang": 3.526, "b_ang": 13.524, "c_ang": 3.565}, "PBEsol": {"a_ang": 3.516, "b_ang": 13.351, "c_ang": 3.559}, "RPBE": {"a_ang": 3.567, "b_ang": 13.657, "c_ang": 3.597}}, "modulus_under_this_load_from_the_elastic_constants_r2SCAN_GPa": 130, "the_same_from_a_parabola_through_the_path's_first_three_points_r2SCAN_GPa": 130, "structure_r2SCAN": {"cell_ang": [[0.0, 1.763, -6.762], [0.0, 1.763, 6.762], [3.565, 0.0, 0.0]], "atoms_ang": ["Ti 0.891 1.763 -5.366", "Ti 2.674 1.763 5.366", "Si 0.891 1.763 3.385", "Si 2.674 1.763 -3.385", "Si 0.891 1.763 -0.787", "Si 2.674 1.763 0.787"]}}, "path_r2SCAN": {"columns": ["strain_percent", "stress_GPa", "energy_meV_per_atom", "volume_change_percent", "strain_along_z_percent", "the_Ti–Si_bond_that_stretches_most_ang"], "rows": ["0.0 | 0.0 | 0.0 | 0.0 | 0.0 | 2.664", "1.4 | 1.81 | 1.1 | 0.0 | 0.0 | 2.682", "3.5 | 4.49 | 7.0 | 0.2 | 0.1 | 2.711", "7.0 | 8.76 | 27.6 | 0.7 | 0.5 | 2.766", "10.5 | 12.5 | 60.5 | 1.5 | 1.1 | 2.83", "14.0 | 15.3 | 103.5 | 2.6 | 2.0 | 2.914", "17.5 | 16.4 | 152.1 | 3.7 | 2.9 | 3.056", "18.5 | 16.4 | 166.2 | 4.1 | 3.3 | 3.107", "19.2 | 16.4 | 177.5 | 4.4 | 3.6 | 3.148", "20.1 | 16.2 | 190.1 | 4.7 | 4.0 | 3.197", "21.0 | 15.6 | 202.6 | 5.1 | 4.5 | 3.258"]}, "tests_of_stability_r2SCAN": {"columns": ["strain_percent", "lowest_phonon", "stiffness_of_the_softest_long_wave_GPa"], "rows": ["17.5 | 0.85 THz at q = (0, 1, 0) | 12.2"]}, "path_PBEsol_strain_percent_and_stress_GPa": "0.0 0.0; 1.4 1.84; 3.5 4.55; 7.0 8.86; 10.5 12.6; 14.0 15.2; 17.5 16.7; 18.5 16.8; 21.0 16.3", "path_RPBE_strain_percent_and_stress_GPa": "0.0 0.0; 1.4 1.61; 3.5 3.99; 7.0 7.78; 10.5 11.1; 14.0 13.3; 17.5 14.4; 21.0 13.9", "at_the_highest_stress_r2SCAN": {"space_group": "C2/m (12)", "stresses_xx_yy_zz_yz_xz_xy_GPa_tension_positive": [0.01, 0.01, 0.01, 0.0, 16.4, 0.0], "bonds_in_the_cell_with_their_lengths_unstrained_and_here_ang": ["2 Ti–Si: 2.66 to 3.11", "1 Si–Si: 2.38 to 2.52", "4 Ti–Si: 2.58 to 2.68", "2 Si–Si: 2.51 to 2.56", "4 Ti–Si: 2.66 to 2.70", "4 Ti–Si: 2.81 to 2.83", "2 Si–Si: 2.51 to 2.48", "4 Ti–Si: 2.58 to 2.50", "1 Si–Si: 2.38 to 2.29", "2 Ti–Si: 2.66 to 2.53"], "structure": {"cell_ang": [[-1.249, 1.755, -6.986], [1.249, 1.755, 6.986], [3.608, 0.0, 0.0]], "atoms_ang": ["Ti -0.142 1.755 -5.572", "Ti 3.750 1.755 5.572", "Si 1.498 1.755 3.432", "Si 2.111 1.755 -3.432", "Si 0.827 1.755 -0.792", "Si 2.782 1.755 0.792"]}}, "run_times": ["r²SCAN relaxation of the crystal, in VASP (6 atoms): 825 s on 32 vCPUs (AMD EPYC).", "r²SCAN relaxations along the path, in VASP, 2 runs (6 atoms): 1,028 to 1,526 s each on 32 vCPUs (AMD EPYC).", "r²SCAN single point at the peak, and a trial of moments, in VASP (6 atoms): 507 s on 32 vCPUs (Intel Xeon).", "r²SCAN phonons and stiffness of the unstrained crystal, in VASP (36 atoms): 14,177 s on 32 vCPUs (AMD EPYC).", "r²SCAN phonons and stiffness of the strained crystal, in VASP (24 atoms): 7,184 s on 32 vCPUs (AMD EPYC).", "PBEsol relaxation of the crystal, in VASP (6 atoms): 155 s on 32 vCPUs (AMD EPYC).", "PBEsol relaxations along the path, in VASP (6 atoms): 1,026 s on 32 vCPUs (AMD EPYC).", "RPBE relaxation of the crystal, in VASP (6 atoms): 186 s on 32 vCPUs (Intel Xeon).", "RPBE relaxations along the path, in VASP (6 atoms): 1,128 s on 32 vCPUs (AMD EPYC)."]}